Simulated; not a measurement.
{"material": "Fm-3m Co₂FeAl(110) on Pbam PbZrO₃(001)", "family": "metals on semiconductors and insulators", "design": {"substrate": "PbZrO3", "film": "Co2FeAl", "fit": 1}, "method": "One abrupt interface between two stoichiometric slabs in vacuum, at 0 K, with the film strained to the substrate. Indices are on the axes of each space group's standard setting. Each crystal was relaxed beforehand in r²SCAN+rVV10 in VASP. The learned potential PET-MAD ranked its faces and endings, and with D3 chose the arrangement, and but for magnetic metals and some other magnets set the film's thinning and inner displacements and each slab's far face, which DFT holds as they are. r²SCAN+rVV10 in our DFT code (PAW, 480 eV, dipole correction) relaxed up to 6 Å on each side of the interface, and the same atoms of each slab alone, for up to three pairs of endings. The values are those of the pair with the highest work of separation less the cost of its two cuts, which is the potential's less what the bare slabs gain in DFT. Band edges are those of the unstrained bulk crystals in HSE06, plus any spin–orbit shift from r²SCAN in VASP, lined up by the atoms' potentials in each slab's middle, and followed to the interface along any field there.", "check_against_measurements": {"summary": "The barriers were compared with published measurements on 249 pairs, whatever face was measured and with a pair's two barriers related by its measured gap, and were 0.45 eV off for electrons and 0.53 for holes (root mean square), with the largest misses on wide gaps. Their differences between two substrates under one metal beat predicting none, though for electrons only narrowly without the gaps of over 5 eV, but those between two metals on one substrate didn't: they were 0.44 eV off against 0.38, though 70% of those measured at 0.2 eV or more had the right sign. The works were compared with those of 62 pairs, mostly from liquid drops on ceramics or glass and then raised by 28% (the median by which the solid metals' calculated surface energies exceed their liquids' measured surface tensions), and were 0.76 J/m² too high on average, most of all on nitrides, SiC and diamond, and their differences were worse than predicting none (1.04 against 0.54 J/m²). The dipole is unchecked. Where two metals' barriers were calculated to differ by 0.65 eV or more, the measured difference was typically a third of that, so a ranking of metals is the calculation's, and may not hold in real contacts. The 25 electron barriers that were calculated at 0.6 eV or less, with 1.5 eV or more for holes, were 0.5 eV too low on average. About a fifth of the library was added after this comparison: most of its magnets, ordered alloys and semimetals, every crystal of over 24 atoms, and those with Pr, Nd or a noble gas. Eleven electron barriers with those metals, seven of them Cr's, were then 0.77 eV off, or 0.43 without Cr on BN, which was 2.2 eV too low. Three more were stopped unfinished.", "properties": {"electron barrier": {"bar": "missed, with an error in a change of substrate of 0.63 eV, against a bar of 0.40 and 1.31 for predicting no change", "least_change_taken_as_resolved": "0.65 eV"}, "hole barrier": {"bar": "missed, with an error in a change of substrate of 0.80 eV, against a bar of 0.40 and 1.71 for predicting no change", "least_change_taken_as_resolved": "0.8 eV"}}, "failed": {"a barrier's change between two metals on one substrate": "an error of 0.44 eV, against a bar of 0.40 and 0.38 for predicting no change", "work of separation": "an error in a change of 1.04 J/m², against a bar of 0.45 and 0.54 for predicting no change"}}, "known_limit": "Against measurements of liquid metals on crystals with a gap, this method's works of separation did worse than predicting no change. They are those of ideal, clean faces, and can be many times the measured ones, above all on diamond, SiC and nitrides.", "warnings": ["Only those faces of PbZrO₃ that have small cells were tried, so it may have one of lower energy.", "Nothing tests how far the two crystals would react in time, or whether this interface could be grown. Other faces, endings or oxygen contents can give very different values."], "caution": "Some of these results are doubtful; see the notes after them.", "substrate": {"formula": "PbZrO3", "space_group": "Pbam", "lattice_lengths_A": [5.88, 11.804, 8.193], "face": "(001)", "cells_in_the_ending": 1, "outer_planes_before_relaxing": "O₄, Zr₄O₄ at 0.5 Å, Pb₄O₄ at 2.4 Å", "on_the_relaxed_bare_face": "each element's outermost atom lies at a depth of 0.0 Å for O, 0.4 Å for Zr and 2.2 Å for Pb", "hse06_gap_eV": 3.53, "r2scan_rvv10_gap_without_spin_orbit_coupling_eV": 3.12, "spin_orbit_coupling_included": true, "bare_ionisation_energy_eV": 5.81, "bare_electron_affinity_eV": 2.28}, "film": {"formula": "Co2FeAl", "space_group": "Fm-3m", "lattice_lengths_A": [5.644, 5.644, 5.644], "face": "(110)", "cells_in_the_ending": 1, "outer_planes_before_relaxing": "Co₂FeAl, Co₂FeAl at 2.0 Å", "on_the_relaxed_bare_face": "each element's outermost atom lies at a depth of 0.0 Å for Al, 0.0 Å for Co and 0.1 Å for Fe", "note": "The lattice lengths are the unstrained crystal's, and the bare levels the strained film's.", "bare_work_function_eV": 4.84}, "fit": "3 cells of Co₂FeAl(110) on 1 of PbZrO₃(001), with [001] along [100], in 69.4 Å² and 192 atoms; the film is strained by +4.2% and −1.4% in the plane and −1.5% along its normal", "values": {"electron_barrier_eV": 0.9, "hole_barrier_eV": 2.64, "work_of_separation_J_per_m2": 1.37, "shortest_distance_across_A": 1.87, "interface_dipole_eV": 1.67}, "standard_errors": {"work_of_separation_J_per_m2": 0.01, "electron_barrier_eV": 0.01, "hole_barrier_eV": 0.01, "interface_dipole_eV": 0.01}, "definitions": {"electron_barrier_eV": "The substrate's conduction edge less the Fermi level.", "hole_barrier_eV": "The Fermi level less the substrate's valence edge.", "work_of_separation_J_per_m2": "The energy to part the interface into two relaxed slabs, with the film still strained.", "shortest_distance_across_A": "The shortest distance between an atom of the substrate and one of the film.", "interface_dipole_eV": "How far joining raises the film's levels against the substrate's, from where a common vacuum level puts them.", "standard_errors": "Rough allowances for tied endings, a field in a slab, charge in r²SCAN's bands or a semimetal's gap on the k-mesh. They aren't statistical, and leave out the method's own error."}, "search": ["the learned potential PET-MAD, with D3's dispersion, relaxed 30 placings of 3 pairs of endings, and has a work of separation of 1.58 J/m² for this one", "PbZrO₃ ends, before relaxing and in one cell of its face, in O₄, Zr₄O₄ at 0.5 Å, Pb₄O₄ at 2.4 Å", "Co₂FeAl ends, before relaxing and in one cell of its face, in Co₂FeAl, Co₂FeAl at 2.0 Å", "the potential has no spin, and was given Ni in place of Co and Cr in place of Fe", "in the search, ferromagnetic Co₂FeAl kept its bulk's structure throughout"], "other_endings": ["in the same DFT with PbZrO₃ ending in Zr₄O₄, O₄ at 0.5 Å, Pb₄O₄ at 2.3 Å, which ranks 0.03 J/m² behind: electron barrier 0.91 eV, hole barrier 2.62 eV, dipole +1.69 eV and work of separation 1.35 J/m², with a bare ionisation energy of 5.78 eV for PbZrO₃ and Al–O nearest across (its joined cell's furthest atom, of O, moved 0.77 Å; less sure, for an unsettled relaxation)", "in the same DFT with PbZrO₃ ending in Pb₄O₄, Zr₄O₄ at 1.9 Å, O₄ at 2.3 Å, which ranks 0.23 J/m² behind: electron barrier 1.00 eV, hole barrier 2.53 eV, dipole +2.00 eV and work of separation 1.15 J/m², with a bare ionisation energy of 5.37 eV for PbZrO₃ and Al–O nearest across (its joined cell's furthest atom, of Al, moved 0.38 Å)", "another pair of endings ties with the first, in this ranking or in the potential's alone, so its values could have come first"], "bonding": "shortest distance across 1.87 Å (Al–O, the film's atom first); contacts within 1.17 times their covalent radii and 0.7 Å of both atoms' shortest: Al–O 2.9 per nm² at 1.87–1.91 Å, Fe–O 4.3 per nm² at 2.10–2.17 Å, Co–O 1.4 per nm² at 2.24 Å, Co–Zr 5.8 per nm² at 2.47–3.15 Å, Al–Zr 1.4 per nm² at 3.12 Å", "structure": {"cell_A": [[5.88, 0.0, 0.0], [0.0, 11.804, 0.0], [0.0, 0.0, 50.4]], "symbols": "Pb Pb Pb Pb O O O O O O O O Zr Zr Zr Zr O O O O Pb Pb Pb Pb O O O O O O O O Zr Zr Zr Zr O O O O Pb Pb Pb Pb O O O O O O O O Zr Zr Zr Zr O O O O Pb Pb Pb Pb O O O O O O O O Zr Zr Zr Zr O O O O Pb Pb Pb Pb O O O O O O O O Zr Zr Zr Zr O O O O Pb Pb Pb Pb O O O O O O O O Zr Zr Zr Zr O O O O Co Co Fe Al Co Co Fe Al Co Co Fe Al Co Co Fe Al Co Co Fe Al Co Co Fe Al Co Co Fe Al Co Co Fe Al Co Co Fe Al Co Co Fe Al Co Co Fe Al Co Co Fe Al Co Co Fe Al Co Co Fe Al Co Co Fe Al Co Co Fe Al Co Co Fe Al Co Co Fe Al", "substrate_atoms": 120, "positions_from_the_learned_potential_A": [[0.82, 1.59, 7.68], [4.79, 10.03, 8.01], [3.76, 4.32, 7.68], [1.85, 7.67, 8.02], [1.24, 9.85, 7.98], [4.61, 2.26, 8.14], [4.18, 7.85, 7.98], [1.67, 3.64, 8.14], [0.28, 0.32, 9.57], [3.23, 5.58, 9.57], [0.26, 6.09, 9.81], [3.19, 11.62, 9.81], [4.49, 7.27, 9.95], [1.43, 4.41, 10.08], [4.36, 1.49, 10.08], [1.54, 10.44, 9.94], [5.47, 9.19, 10.08], [0.03, 3.01, 10.58], [2.97, 2.89, 10.59], [2.53, 8.52, 10.09], [1.24, 1.54, 12.07], [4.63, 10.25, 12.08], [4.18, 4.36, 12.07], [1.69, 7.46, 12.08], [1.18, 10.56, 12.01], [4.71, 1.02, 12.09], [4.12, 7.15, 12.01], [1.77, 4.88, 12.09], [0.18, 2.82, 13.85], [5.7, 8.99, 13.85], [2.76, 8.72, 13.85], [3.12, 3.09, 13.85], [1.42, 4.43, 14.12], [4.46, 7.37, 14.12], [1.52, 10.34, 14.12], [4.36, 1.47, 14.12], [0.0, 5.9, 14.3], [2.94, 0.0, 14.3], [0.0, 0.0, 14.5], [2.94, 5.9, 14.5], [1.19, 1.45, 16.16], [4.69, 10.35, 16.16], [4.13, 4.45, 16.16], [1.75, 7.35, 16.16], [1.32, 9.95, 16.16], [4.56, 1.86, 16.16], [4.26, 7.76, 16.16], [1.62, 4.04, 16.16], [0.0, 0.0, 17.82], [2.94, 5.9, 17.82], [0.0, 5.9, 18.03], [2.94, 0.0, 18.03], [4.46, 7.37, 18.21], [1.42, 4.43, 18.21], [4.36, 1.47, 18.21], [1.52, 10.34, 18.21], [5.7, 8.99, 18.47], [0.18, 2.82, 18.47], [3.12, 3.09, 18.47], [2.76, 8.72, 18.47], [1.23, 1.52, 20.26], [4.65, 10.28, 20.26], [4.17, 4.38, 20.26], [1.71, 7.42, 20.26], [1.18, 10.69, 20.26], [4.7, 1.11, 20.26], [4.12, 7.01, 20.26], [1.76, 4.79, 20.26], [0.18, 2.82, 22.04], [5.7, 8.99, 22.04], [2.76, 8.72, 22.04], [3.12, 3.09, 22.04], [1.42, 4.43, 22.31], [4.46, 7.37, 22.31], [1.52, 10.34, 22.31], [4.36, 1.47, 22.31], [0.0, 5.9, 22.49], [2.94, 0.0, 22.49], [0.0, 0.0, 22.7], [2.94, 5.9, 22.7], [1.19, 1.45, 24.35], [4.69, 10.35, 24.35], [4.13, 4.45, 24.35], [1.75, 7.35, 24.35], [1.32, 9.95, 24.35], [4.56, 1.86, 24.35], [4.26, 7.76, 24.35], [1.62, 4.04, 24.35], [0.0, 0.0, 26.01], [2.94, 5.9, 26.01], [0.0, 5.98, 26.23], [2.97, 11.7, 26.33], [4.43, 7.4, 26.39], [1.4, 4.48, 26.4], [4.36, 1.47, 26.38], [1.46, 10.3, 26.4], [5.59, 9.05, 26.58], [0.08, 2.91, 26.67], [3.03, 3.02, 26.72], [2.65, 8.64, 26.68], [1.36, 1.53, 28.37], [4.51, 10.39, 28.41], [4.29, 4.37, 28.4], [1.74, 7.43, 28.55], [1.03, 10.47, 28.53], [4.77, 0.93, 28.36], [4.1, 7.19, 28.57], [1.64, 5.02, 28.43], [0.01, 2.97, 29.71], [5.81, 8.94, 30.92], [2.86, 8.86, 30.72], [2.99, 2.97, 29.77], [1.45, 4.31, 30.39], [4.51, 7.33, 30.61], [1.56, 10.47, 30.52], [4.42, 1.56, 30.34], [5.82, 5.68, 30.91], [2.99, 0.08, 30.2], [0.1, 0.35, 31.04], [2.92, 5.7, 31.01], [4.36, 1.16, 42.72], [1.42, 1.16, 42.72], [2.89, 3.13, 42.72], [5.83, 3.13, 42.72], [1.42, 3.13, 40.76], [4.36, 3.13, 40.76], [5.83, 1.16, 40.76], [2.89, 1.16, 40.76], [4.36, 1.16, 38.79], [1.42, 1.16, 38.79], [2.89, 3.13, 38.79], [5.83, 3.13, 38.79], [1.42, 3.13, 36.83], [4.36, 3.13, 36.83], [5.83, 1.16, 36.83], [2.89, 1.16, 36.83], [4.36, 1.16, 34.87], [1.42, 1.16, 34.87], [2.89, 3.13, 34.87], [5.83, 3.13, 34.87], [1.42, 3.13, 32.9], [4.36, 3.13, 32.9], [5.83, 1.16, 32.9], [2.89, 1.16, 32.9], [4.36, 5.1, 42.72], [1.42, 5.1, 42.72], [2.89, 7.06, 42.72], [5.83, 7.06, 42.72], [1.42, 7.06, 40.76], [4.36, 7.06, 40.76], [5.83, 5.1, 40.76], [2.89, 5.1, 40.76], [4.36, 5.1, 38.79], [1.42, 5.1, 38.79], [2.89, 7.06, 38.79], [5.83, 7.06, 38.79], [1.42, 7.06, 36.83], [4.36, 7.06, 36.83], [5.83, 5.1, 36.83], [2.89, 5.1, 36.83], [4.36, 5.1, 34.87], [1.42, 5.1, 34.87], [2.89, 7.06, 34.87], [5.83, 7.06, 34.87], [1.42, 7.06, 32.9], [4.36, 7.06, 32.9], [5.83, 5.1, 32.9], [2.89, 5.1, 32.9], [4.36, 9.03, 42.72], [1.42, 9.03, 42.72], [2.89, 11.0, 42.72], [5.83, 11.0, 42.72], [1.42, 11.0, 40.76], [4.36, 11.0, 40.76], [5.83, 9.03, 40.76], [2.89, 9.03, 40.76], [4.36, 9.03, 38.79], [1.42, 9.03, 38.79], [2.89, 11.0, 38.79], [5.83, 11.0, 38.79], [1.42, 11.0, 36.83], [4.36, 11.0, 36.83], [5.83, 9.03, 36.83], [2.89, 9.03, 36.83], [4.36, 9.03, 34.87], [1.42, 9.03, 34.87], [2.89, 11.0, 34.87], [5.83, 11.0, 34.87], [1.42, 11.0, 32.9], [4.36, 11.0, 32.9], [5.83, 9.03, 32.9], [2.89, 9.03, 32.9]], "relaxed_positions_A": [[0.82, 1.59, 7.68], [4.79, 10.03, 8.01], [3.76, 4.32, 7.68], [1.85, 7.67, 8.02], [1.24, 9.85, 7.98], [4.61, 2.26, 8.14], [4.18, 7.85, 7.98], [1.67, 3.64, 8.14], [0.28, 0.32, 9.57], [3.23, 5.58, 9.57], [0.26, 6.09, 9.81], [3.19, 11.62, 9.81], [4.49, 7.27, 9.95], [1.43, 4.41, 10.08], [4.36, 1.49, 10.08], [1.54, 10.44, 9.94], [5.47, 9.19, 10.08], [0.03, 3.01, 10.58], [2.97, 2.89, 10.59], [2.53, 8.52, 10.09], [1.24, 1.54, 12.07], [4.63, 10.25, 12.08], [4.18, 4.36, 12.07], [1.69, 7.46, 12.08], [1.18, 10.56, 12.01], [4.71, 1.02, 12.09], [4.12, 7.15, 12.01], [1.77, 4.88, 12.09], [0.18, 2.82, 13.85], [5.7, 8.99, 13.85], [2.76, 8.72, 13.85], [3.12, 3.09, 13.85], [1.42, 4.43, 14.12], [4.46, 7.37, 14.12], [1.52, 10.34, 14.12], [4.36, 1.47, 14.12], [0.0, 5.9, 14.3], [2.94, 0.0, 14.3], [0.0, 0.0, 14.5], [2.94, 5.9, 14.5], [1.19, 1.45, 16.16], [4.69, 10.35, 16.16], [4.13, 4.45, 16.16], [1.75, 7.35, 16.16], [1.32, 9.95, 16.16], [4.56, 1.86, 16.16], [4.26, 7.76, 16.16], [1.62, 4.04, 16.16], [0.0, 0.0, 17.82], [2.94, 5.9, 17.82], [0.0, 5.9, 18.03], [2.94, 0.0, 18.03], [4.46, 7.37, 18.21], [1.42, 4.43, 18.21], [4.36, 1.47, 18.21], [1.52, 10.34, 18.21], [5.7, 8.99, 18.47], [0.18, 2.82, 18.47], [3.12, 3.09, 18.47], [2.76, 8.72, 18.47], [1.23, 1.52, 20.26], [4.65, 10.28, 20.26], [4.17, 4.38, 20.26], [1.71, 7.42, 20.26], [1.18, 10.69, 20.26], [4.7, 1.11, 20.26], [4.12, 7.01, 20.26], [1.76, 4.79, 20.26], [0.18, 2.82, 22.04], [5.7, 8.99, 22.04], [2.76, 8.72, 22.04], [3.12, 3.09, 22.04], [1.42, 4.43, 22.31], [4.46, 7.37, 22.31], [1.52, 10.34, 22.31], [4.36, 1.47, 22.31], [0.0, 5.9, 22.49], [2.94, 0.0, 22.49], [0.0, 0.0, 22.7], [2.94, 5.9, 22.7], [1.19, 1.45, 24.35], [4.69, 10.35, 24.35], [4.13, 4.45, 24.35], [1.75, 7.35, 24.35], [1.32, 9.95, 24.35], [4.56, 1.86, 24.35], [4.26, 7.76, 24.35], [1.62, 4.04, 24.35], [0.0, 0.0, 26.01], [2.94, 5.9, 26.01], [0.0, 5.98, 26.27], [2.94, 11.72, 26.3], [4.41, 7.39, 26.42], [1.4, 4.46, 26.4], [4.36, 1.45, 26.39], [1.46, 10.28, 26.4], [5.53, 9.09, 26.55], [0.09, 2.89, 26.64], [3.05, 3.02, 26.71], [2.61, 8.61, 26.64], [1.38, 1.49, 28.29], [4.52, 10.25, 28.45], [4.25, 4.42, 28.44], [1.74, 7.3, 28.62], [1.01, 10.52, 28.48], [4.8, 0.88, 28.37], [4.08, 7.25, 28.59], [1.7, 4.95, 28.42], [0.03, 2.88, 29.74], [5.78, 8.99, 30.71], [2.82, 8.96, 30.84], [3.03, 2.96, 29.8], [1.42, 4.21, 30.45], [4.51, 7.32, 30.74], [1.48, 10.49, 30.48], [4.38, 1.49, 30.29], [5.87, 5.76, 30.73], [2.88, 0.12, 30.09], [-0.03, 0.14, 31.24], [2.89, 5.79, 30.85], [4.34, 1.43, 42.71], [1.4, 1.43, 42.71], [2.87, 3.4, 42.71], [5.81, 3.4, 42.71], [1.4, 3.4, 40.74], [4.34, 3.4, 40.74], [5.81, 1.43, 40.74], [2.87, 1.43, 40.74], [4.34, 1.43, 38.78], [1.4, 1.43, 38.78], [2.87, 3.4, 38.78], [5.81, 3.4, 38.78], [1.4, 3.4, 36.81], [4.34, 3.4, 36.82], [5.8, 1.43, 36.83], [2.87, 1.43, 36.82], [4.35, 1.43, 34.86], [1.38, 1.44, 34.9], [2.89, 3.41, 34.85], [5.79, 3.41, 34.87], [1.41, 3.46, 32.98], [4.34, 3.29, 32.87], [5.93, 1.51, 32.91], [2.75, 1.45, 32.95], [4.34, 5.37, 42.71], [1.4, 5.37, 42.71], [2.87, 7.33, 42.71], [5.81, 7.33, 42.71], [1.4, 7.33, 40.74], [4.34, 7.33, 40.74], [5.81, 5.37, 40.74], [2.87, 5.37, 40.74], [4.34, 5.37, 38.78], [1.4, 5.37, 38.78], [2.87, 7.33, 38.78], [5.81, 7.33, 38.78], [1.4, 7.33, 36.85], [4.33, 7.33, 36.8], [5.81, 5.36, 36.8], [2.87, 5.36, 36.79], [4.33, 5.37, 34.77], [1.4, 5.36, 34.79], [2.78, 7.34, 34.86], [5.89, 7.34, 34.94], [1.35, 7.34, 32.9], [4.34, 7.34, 33.21], [5.8, 5.35, 32.81], [2.95, 5.39, 32.68], [4.34, 9.3, 42.71], [1.4, 9.3, 42.71], [2.87, 11.27, 42.71], [5.81, 11.27, 42.71], [1.4, 11.27, 40.74], [4.34, 11.27, 40.74], [5.81, 9.3, 40.74], [2.87, 9.3, 40.74], [4.34, 9.3, 38.78], [1.4, 9.3, 38.78], [2.87, 11.27, 38.78], [5.81, 11.27, 38.78], [1.4, 11.27, 36.81], [4.33, 11.26, 36.82], [5.81, 9.31, 36.8], [2.86, 9.31, 36.79], [4.34, 9.31, 34.79], [1.4, 9.33, 34.76], [2.88, 11.27, 34.79], [5.79, 11.27, 34.89], [1.32, 11.26, 32.96], [4.41, 11.39, 32.87], [5.75, 9.28, 32.79], [2.96, 9.3, 32.71]], "largest_force_eV_per_A": 0.155}, "notes_on_the_results": {"warnings": ["Relaxation hadn't settled in the joined cell (0.15 eV/Å)."]}, "run_times": ["structure search with the learned potential PET-MAD and D3 (192 atoms): 503 s on 16 vCPUs (AMD EPYC).", "r²SCAN+rVV10 potentials and edges of a bulk crystal in our DFT code (40 atoms): 16 s on 16 vCPUs (Intel Xeon).", "HSE06 band edges of a bulk crystal in our DFT code (40 atoms): 50 s on 60 vCPUs (AMD EPYC).", "r²SCAN+rVV10 relaxation of a slab in our DFT code, 9 runs (192 atoms): 2,963 to 5,001 s each on 60 vCPUs (AMD EPYC, Intel Xeon).", "r²SCAN+rVV10 single point of a slab in our DFT code, 3 runs (192 atoms): 1,350 to 2,843 s each on 60 vCPUs (AMD EPYC).", "r²SCAN+rVV10 relaxation of a slab in our DFT code, 4 runs (72 to 120 atoms): 148 to 371 s each on 16 vCPUs (AMD EPYC, Intel Xeon).", "r²SCAN+rVV10 single point of a slab in our DFT code, 4 runs (72 to 120 atoms): 65 to 181 s each on 16 vCPUs (Intel Xeon).", "r²SCAN+rVV10 relaxation of a slab in our DFT code, with no result as it stopped with an error, 12 runs: 937 to 2,669 s each on 16 vCPUs (Intel Xeon)."]}